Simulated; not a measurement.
{"property": "wetting of a surface by a metal: the energies of its first pseudomorphic layers", "metal": "W", "substrate": "Al(100)", "series": ["Whole layers on Al(100), by the metal", "Whole layers of W, by the substrate"], "slab": "The slab was cut from the bulk crystal, and its lowest 2 atoms are held. Its cell has 9 atoms.", "method": "Plane-wave PAW DFT, with a dipole correction, a 17×17 k-mesh and 0.15 eV of Gaussian smearing, from which the energies are extrapolated to none. r²SCAN+rVV10 (cutoff 450 eV) chose the structures. PBEsol (420 eV), rev-vdW-DF2 (420 eV) and RPBE (420 eV) relaxed those again wherever they give a value, with no wider search. Each of these has its own lattice constant. In the DFT code each final energy had a search for lower electronic states with collinear spins, which doesn't try every magnetic order. There is no spin–orbit, zero-point or thermal term, and no vibrations were calculated. The free atom is in each method's lowest state, which needn't be the real atom's.", "search": "Each layer has one atom in the face's smallest cell. It was relaxed from each deep hollow of the best stack so far. Each method then relaxed the best again from a shifted start with no symmetry, while the other places may be saddles. The buried layer began as the first, with its atom and the substrate's top one swapped. The face's smallest cell allows nothing with a longer period, such as a slightly denser or looser layer, a dislocation, a ripple, or an alloy or antiferromagnetic order within a layer, any of which could lie lower. The clean face is unreconstructed too, which favours wetting where the real one reconstructs.", "definitions": "A layer's energy is the best stack's with it less the best without it, for each atom, over the unstrained bulk metal. If the first is negative, a whole layer is lower than large islands on this bare surface, so the metal wets it in equilibrium. If it's positive, this pseudomorphic layer alone doesn't wet.", "known_errors": "This method missed our own mark against measurements. In r²SCAN+rVV10 the first layer's sign gave the observed growth in 29 of 35 pairs, and wrongly said 'wets' in 1 and 'does not wet' in 5, while guessing that metals alone are wetted gets 29. Most of the latter misses are cobalt's. Real growth needn't be in equilibrium, and no nitride or carbide was among those pairs. On twelve of their own faces, metals' layers, which should be zero, were within 0.04 eV of it (about 1% of their cohesive energies). The smallest cell can hold a layer that isn't stable. Growing a stack layer by layer can miss a lower one. ", "layers'_energies_over_the_bulk_metal_eV": {"layer 1": {"r²SCAN+rVV10": 1.59, "PBEsol": 1.57, "rev-vdW-DF2": 1.58, "RPBE": 1.45}, "layer 2": {"r²SCAN+rVV10": 0.62, "PBEsol": 0.59, "rev-vdW-DF2": 0.56, "RPBE": 0.54}, "layer 3": {"r²SCAN+rVV10": 0.55, "PBEsol": 0.47, "rev-vdW-DF2": 0.46, "RPBE": 0.47}}, "agreement_on_the_sign": {"layer 1": "all 4 methods agree", "layer 2": "all 4 methods agree", "layer 3": "all 4 methods agree"}, "first_layer's_change_of_the_surface_energy_J_per_m2": {"r²SCAN+rVV10": 3.19, "PBEsol": 3.12, "rev-vdW-DF2": 3.09, "RPBE": 2.82}, "first_layer's_binding_against_free_atoms_eV": {"r²SCAN+rVV10": 6.77, "PBEsol": 7.58, "rev-vdW-DF2": 7.16, "RPBE": 6.2}, "first_layer_buried_under_the_substrate's_top_layer_over_lying_on_it_eV": {"r²SCAN+rVV10": -1.05, "PBEsol": -1.04, "rev-vdW-DF2": -1.03, "RPBE": -0.93}, "free_atom's_unpaired_electrons": {"r²SCAN+rVV10": 6.0, "PBEsol": 6.0, "rev-vdW-DF2": 6.0, "RPBE": 6.0}, "bulk_metal_cohesive_energy_eV": {"r²SCAN+rVV10": 8.35, "PBEsol": 9.14, "rev-vdW-DF2": 8.73, "RPBE": 7.65}, "in_r²SCAN+rVV10": {"surface_cell_ang": [[2.821, 0.0], [0.0, 2.821]], "bulk_metal": "bcc, with a = 3.162 Å", "principal_strains_of_the_layers_percent": {"against its own bcc (100)": [-10.8, -10.8], "against fcc (100) at the same volume per atom": [0.2, 0.2]}, "clean_slab": {"work_function_eV": 4.38}, "with 1 layer": {"neighbours_beneath_from_the_first_layer_up": ["4 Al at 2.74 Å, and straight above Al at a depth of 3.95 Å"], "Hirshfeld_moments_from_the_first_layer_up_muB": [0.0], "top_layer's_d_band_centre_within_-10_to_8_eV_of_the_Fermi_level_eV": -0.09, "work_function_eV": 5.32, "atoms_ang": ["Al 0.000 0.000 2.000", "Al 1.410 1.410 3.995", "Al 0.000 0.000 5.993", "Al 1.410 1.410 7.978", "Al 0.000 0.000 9.974", "Al 1.410 1.410 11.965", "Al 0.000 0.000 13.941", "Al 1.410 1.410 15.964", "Al 0.000 0.000 18.035", "W 1.410 1.410 19.911"]}, "with 2 layers": {"neighbours_beneath_from_the_first_layer_up": ["1 Al at 2.79 Å, 2 Al at 2.81 Å and 1 Al at 2.83 Å, and straight above Al at a depth of 4.03 Å", "1 W at 2.50 Å"], "Hirshfeld_moments_from_the_first_layer_up_muB": [0.0, 0.0], "top_layer's_d_band_centre_within_-10_to_8_eV_of_the_Fermi_level_eV": -0.05, "work_function_eV": 4.74, "atoms_ang": ["Al 0.000 0.000 2.000", "Al 1.410 1.410 3.995", "Al -0.006 -0.004 5.996", "Al 1.400 1.404 7.979", "Al -0.011 -0.005 9.975", "Al 1.392 1.400 11.963", "Al -0.026 -0.016 13.940", "Al 1.388 1.399 15.931", "Al -0.043 -0.028 17.979", "W 1.347 1.362 19.957", "W 3.181 3.197 22.027"]}, "with 3 layers": {"neighbours_beneath_from_the_first_layer_up": ["1 Al at 2.77 Å, 2 Al at 2.78 Å and 1 Al at 2.80 Å, and straight above Al at a depth of 4.02 Å", "1 W at 2.71 Å, 2 W at 2.92 Å and 1 W at 3.12 Å", "1 W at 2.55 Å and 2 W at 2.86 Å"], "top_layer's_other_places_over_this_one_eV": {"4 W at 2.83 Å, and straight above W at a depth of 4.10 Å": 0.08}, "Hirshfeld_moments_from_the_first_layer_up_muB": [0.0, 0.0, 0.0], "top_layer's_d_band_centre_within_-10_to_8_eV_of_the_Fermi_level_eV": 0.01, "work_function_eV": 4.67, "atoms_ang": ["Al 0.000 0.000 2.000", "Al 1.410 1.410 3.995", "Al 0.003 0.001 6.002", "Al 1.414 1.412 7.993", "Al 0.005 0.001 10.000", "Al 1.419 1.414 11.996", "Al 0.008 0.002 13.987", "Al 1.422 1.414 15.996", "Al 0.024 0.014 18.078", "W 1.446 1.436 20.020", "W 3.067 3.057 22.136", "W 4.779 4.769 24.142"]}, "with the buried layer": {"top_atoms_ang": ["Al 0.000 0.000 13.891", "Al 1.410 1.410 15.936", "W 0.000 0.000 17.870", "Al 1.410 1.410 19.856"]}}, "run_times": ["r²SCAN+rVV10 relaxation of a bulk metal in the DFT code, 2 runs (1 atoms): 7 to 9 s each on 8 vCPUs (AMD EPYC).", "r²SCAN+rVV10 relaxation of a clean slab (9 atoms): 28 s on 16 vCPUs (AMD EPYC).", "r²SCAN+rVV10 relaxation of whole layers, with the search for lower states, in the DFT code, 8 runs (10 to 12 atoms): 64 to 196 s each on 8 vCPUs (AMD EPYC).", "r²SCAN+rVV10 relaxation of whole layers from a shifted start, with no symmetry, in the DFT code, 8 runs (10 to 12 atoms): 34 to 118 s each on 8 vCPUs (AMD EPYC).", "PBEsol relaxation of a bulk metal in the DFT code, 2 runs (1 atoms): 5 to 8 s each on 8 vCPUs (AMD EPYC).", "PBEsol relaxation of a clean slab (9 atoms): 7 s on 16 vCPUs (AMD EPYC).", "PBEsol relaxation of whole layers, with the search for lower states, in the DFT code, 4 runs (10 to 12 atoms): 31 to 73 s each on 8 vCPUs (AMD EPYC).", "PBEsol relaxation of whole layers from a shifted start, with no symmetry, in the DFT code, 4 runs (10 to 12 atoms): 18 to 39 s each on 8 vCPUs (AMD EPYC).", "rev-vdW-DF2 relaxation of a bulk metal in the DFT code, 2 runs (1 atoms): 6 to 12 s each on 8 vCPUs (AMD EPYC).", "rev-vdW-DF2 relaxation of a clean slab (9 atoms): 8 s on 16 vCPUs (AMD EPYC).", "rev-vdW-DF2 relaxation of whole layers, with the search for lower states, in the DFT code, 4 runs (10 to 12 atoms): 38 to 138 s each on 8 vCPUs (AMD EPYC).", "rev-vdW-DF2 relaxation of whole layers from a shifted start, with no symmetry, in the DFT code, 4 runs (10 to 12 atoms): 35 to 85 s each on 8 vCPUs (AMD EPYC).", "RPBE relaxation of a bulk metal in the DFT code, 2 runs (1 atoms): 6 to 7 s each on 8 vCPUs (AMD EPYC).", "RPBE relaxation of a clean slab (9 atoms): 6 s on 16 vCPUs (AMD EPYC).", "RPBE relaxation of whole layers, with the search for lower states, in the DFT code, 4 runs (10 to 12 atoms): 28 to 121 s each on 8 vCPUs (AMD EPYC).", "RPBE relaxation of whole layers from a shifted start, with no symmetry, in the DFT code, 4 runs (10 to 12 atoms): 28 to 76 s each on 8 vCPUs (AMD EPYC).", "r²SCAN+rVV10 single point of a clean slab, with the search for lower states, in the DFT code (9 atoms): 28 s on 16 vCPUs (AMD EPYC).", "r²SCAN+rVV10 states of a free atom in the DFT code (1 atoms): 31 s on 8 vCPUs (AMD EPYC).", "PBEsol single point of a clean slab, with the search for lower states, in the DFT code (9 atoms): 17 s on 16 vCPUs (AMD EPYC).", "PBEsol states of a free atom in the DFT code (1 atoms): 13 s on 8 vCPUs (AMD EPYC).", "rev-vdW-DF2 single point of a clean slab, with the search for lower states, in the DFT code (9 atoms): 21 s on 16 vCPUs (AMD EPYC).", "rev-vdW-DF2 states of a free atom in the DFT code (1 atoms): 30 s on 8 vCPUs (AMD EPYC).", "RPBE single point of a clean slab, with the search for lower states, in the DFT code (9 atoms): 20 s on 16 vCPUs (AMD EPYC).", "RPBE states of a free atom in the DFT code (1 atoms): 13 s on 8 vCPUs (AMD EPYC)."]}